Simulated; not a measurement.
{"material": "P2₁/m Zn₃Mo₂O₉(001) on F-43m ZnSe(111)A", "family": "junctions of semiconductors and insulators", "design": {"substrate": "ZnSe", "film": "Zn3Mo2O9", "fit": 1}, "method": "One abrupt interface between two stoichiometric slabs in vacuum, at 0 K, with the film strained to the substrate. Indices are on the axes of each space group's standard setting. Each crystal was relaxed beforehand in r²SCAN+rVV10 in VASP. The learned potential PET-MAD ranked its faces and endings, and with D3 chose the arrangement, and but for magnetic metals and some other magnets set the film's thinning and inner displacements and each slab's far face, which DFT holds as they are. r²SCAN+rVV10 in our DFT code (PAW, 480 eV, dipole correction) relaxed up to 6 Å on each side of the interface, and the same atoms of each slab alone, for up to three pairs of endings. The values are those of the pair with the highest work of separation less the cost of its two cuts, which is the potential's less what the bare slabs gain in DFT. Band edges are those of the unstrained bulk crystals in HSE06, plus any spin–orbit shift from r²SCAN in VASP, lined up by the atoms' potentials in each slab's middle, and followed to the interface along any field there.", "check_against_measurements": {"summary": "The valence offsets were compared with published measurements on 103 pairs, whatever face was measured, and the conduction offsets on 40, many of them derived from measured gaps. They were 0.91 and 0.93 eV off (root mean square). Half of the valence offsets were within 0.38 eV, but 19 missed by over 1 eV, and the worst by 3.9 eV. Sorted afterwards, those with a face that is said to be made neutral by a partly filled plane, or with a warning of a field, did no better than predicting no change, and those with a gap of over 6 eV were about 1.2 eV off. The work and the dipole are unchecked. About a fifth of the library was added after this comparison: most of its magnets, ordered alloys and semimetals, every crystal of over 24 atoms, and those with Pr, Nd or a noble gas.", "properties": {"valence offset": {"bar": "missed, with a mean error in a change of 0.92 eV, against a bar of 0.35 and 1.76 for predicting no change", "least_change_taken_as_resolved": "0.95 eV"}, "conduction offset": {"bar": "missed, with a mean error in a change of 0.70 eV, against a bar of 0.35 and 1.42 for predicting no change", "least_change_taken_as_resolved": "0.95 eV"}}}, "known_limit": "Our DFT code often warns that a k-mesh, which is shifted off Γ, lacks the crystal's symmetry. For 107 bulk crystals with that warning, the HSE06 gaps were within 0.1 eV of VASP's. Its effect on the slabs is untested.", "warnings": ["Only those faces of Zn₃Mo₂O₉ that have small cells were tried, so it may have one of lower energy.", "Nothing tests how far the two crystals would react in time, or whether this interface could be grown. Other faces, endings or oxygen contents can give very different values."], "caution": "Some of these results are doubtful; see the notes after them.", "substrate": {"formula": "ZnSe", "space_group": "F-43m", "lattice_lengths_A": [5.645, 5.645, 5.645], "face": "(111)A", "cells_in_the_ending": 4, "outer_planes_before_relaxing": "Zn₃, Se₄ at 0.8 Å", "on_the_relaxed_bare_face": "each element's outermost atom lies at a depth of 0.0 Å for Zn and 0.1 Å for Se", "hse06_gap_eV": 2.34, "r2scan_rvv10_gap_without_spin_orbit_coupling_eV": 1.87, "spin_orbit_coupling_included": true, "bare_ionisation_energy_eV": 5.52, "bare_electron_affinity_eV": 3.17}, "film": {"formula": "Zn3Mo2O9", "space_group": "P2_1/m", "lattice_lengths_A": [7.721, 7.091, 8.348], "face": "(001)", "cells_in_the_ending": 1, "outer_planes_before_relaxing": "Zn₂O₂, O at 1.2 Å, Zn₂O₄ at 1.6 Å, Mo₂O at 2.1 Å", "on_the_relaxed_bare_face": "each element's outermost atom lies at a depth of 0.0 Å for O, 0.2 Å for Zn and 2.1 Å for Mo", "note": "The lattice lengths are the unstrained crystal's, and the bare levels the strained film's.", "hse06_gap_eV": 4.4, "r2scan_rvv10_gap_without_spin_orbit_coupling_eV": 3.17, "spin_orbit_coupling_included": true, "bare_ionisation_energy_eV": 7.33, "bare_electron_affinity_eV": 2.92}, "fit": "2 cells of Zn₃Mo₂O₉(001) on 8 of ZnSe(111)A, with [100] along [10-1], in 110.4 Å² and 280 atoms; the film is strained by +3.4% and −2.5% in the plane and −0.1% along its normal", "values": {"valence_offset_eV": -2.14, "conduction_offset_eV": -0.08, "work_of_separation_J_per_m2": 0.59, "shortest_distance_across_A": 2.06, "interface_dipole_eV": -0.33, "alignment": "between types I and II, as the two conduction edges are nearly level"}, "standard_errors": {"work_of_separation_J_per_m2": 0.01, "valence_offset_eV": 0.07, "conduction_offset_eV": 0.07, "interface_dipole_eV": 0.1, "shortest_distance_across_A": 0.02}, "definitions": {"valence_offset_eV": "The film's valence edge less the substrate's.", "conduction_offset_eV": "The film's conduction edge less the substrate's.", "work_of_separation_J_per_m2": "The energy to part the interface into two relaxed slabs, with the film still strained.", "shortest_distance_across_A": "The shortest distance between an atom of the substrate and one of the film.", "interface_dipole_eV": "How far joining raises the film's levels against the substrate's, from where a common vacuum level puts them.", "standard_errors": "Rough allowances for tied endings, a field in a slab, charge in r²SCAN's bands or a semimetal's gap on the k-mesh. They aren't statistical, and leave out the method's own error."}, "search": ["the learned potential PET-MAD, with D3's dispersion, relaxed 96 placings of 6 pairs of endings, and has a work of separation of 0.64 J/m² for this one", "ZnSe(111)A is made neutral by a partly filled outer plane, and ends, before relaxing and in 4 cells of its face, in Zn₃, Se₄ at 0.8 Å", "Zn₃Mo₂O₉ ends, before relaxing and in one cell of its face, in Zn₂O₂, O at 1.2 Å, Zn₂O₄ at 1.6 Å, Mo₂O at 2.1 Å"], "other_endings": ["in the same DFT with Zn₃Mo₂O₉ ending in O, Zn₂O₄ at 0.4 Å, Mo₂O at 0.9 Å, O₂ at 2.4 Å, which ranks 0.02 J/m² behind: valence offset −2.28 eV, conduction offset −0.21 eV, dipole −0.14 eV and work of separation 0.57 J/m², with a bare ionisation energy of 7.66 eV for Zn₃Mo₂O₉ and O–Zn nearest across (its joined cell's furthest atom, of O, moved 0.69 Å)", "in the same DFT with ZnSe ending in Se, Zn₄ at 2.4 Å and Zn₃Mo₂O₉ ending in O₂, Mo₂O at 1.9 Å, Zn₂O₄ at 2.4 Å, O at 2.8 Å (the cut goes through a plane of O₃, and leaves it partly filled, with O₂), which ranks 0.15 J/m² behind: valence offset −1.10 eV, conduction offset +0.97 eV, dipole +1.11 eV and work of separation 0.57 J/m², with a bare ionisation energy of 6.67 eV for ZnSe, a bare ionisation energy of 8.87 eV for Zn₃Mo₂O₉ and O–Zn nearest across (its joined cell's furthest atom, of O, moved 1.18 Å; less sure, for a rearranged bare slab)", "another pair of endings ties with the first, in this ranking or in the potential's alone, so its values could have come first"], "bonding": "shortest distance across 2.06 Å (O–Zn, the film's atom first); contacts within 1.17 times their covalent radii and 0.7 Å of both atoms' shortest: O–Zn 2.7 per nm² at 2.06–2.09 Å, Zn–Se 1.8 per nm² at 2.70–2.71 Å", "structure": {"cell_A": [[7.983, 0.0, 0.0], [0.0, 13.827, 0.0], [0.0, 0.0, 57.6]], "symbols": "Zn Se Se Se Se Zn Zn Zn Zn Se Se Se Se Zn Zn Zn Zn Se Se Se Se Zn Zn Zn Zn Se Se Se Se Zn Zn Zn Zn Se Se Se Se Zn Zn Zn Zn Se Se Se Se Zn Zn Zn Zn Se Se Se Se Zn Zn Zn Zn Se Se Se Se Zn Zn Zn Zn Se Se Se Se Zn Zn Zn Zn Se Se Se Se Zn Zn Zn Zn Se Se Se Se Zn Zn Zn Zn Se Se Se Se Zn Zn Zn Zn Se Se Se Se Zn Zn Zn Zn Se Se Se Se Zn Zn Zn O O O Zn O O Zn O Mo Mo O O O O Mo Mo O Zn O O Zn O O O O Zn Zn O O O O Zn O O Zn O Mo Mo O O O O Mo Mo O Zn O O Zn O O O O Zn Zn O O O O Zn O O Zn O Mo Mo O O O O Mo Mo O Zn O O Zn O O O O Zn Zn O O O O Zn O O Zn O Mo Mo O O O O Mo Mo O Zn O O Zn O O O O Zn Zn O O O O Zn O O Zn O Mo Mo O O O O Mo Mo O Zn O O Zn O O O O Zn Zn O O O O Zn O O Zn O Mo Mo O O O O Mo Mo O Zn O O Zn O O O O Zn Zn O", "substrate_atoms": 112, "positions_from_the_learned_potential_A": [[1.98, 8.05, 6.91], [2.01, 5.81, 7.7], [4.04, 2.28, 7.7], [6.0, 5.76, 7.57], [7.92, 2.27, 7.67], [0.15, 13.75, 8.62], [5.99, 3.61, 8.62], [3.86, 13.75, 8.62], [1.98, 3.44, 8.44], [0.0, 13.82, 11.05], [5.99, 3.46, 11.05], [3.99, 13.83, 11.05], [1.99, 3.45, 10.92], [2.0, 1.15, 11.82], [7.98, 4.61, 11.82], [5.99, 1.15, 11.82], [3.99, 4.61, 11.82], [2.0, 1.15, 14.26], [7.98, 4.61, 14.26], [5.99, 1.15, 14.26], [3.99, 4.61, 14.26], [3.99, 2.3, 15.08], [2.0, 5.76, 15.08], [0.0, 2.3, 15.08], [5.99, 5.76, 15.08], [3.99, 2.3, 17.52], [2.0, 5.76, 17.52], [0.0, 2.3, 17.52], [5.99, 5.76, 17.52], [5.99, 3.46, 18.34], [3.99, 6.91, 18.34], [2.0, 3.46, 18.34], [0.0, 6.91, 18.34], [5.99, 3.46, 20.78], [3.99, 6.91, 20.78], [2.0, 3.46, 20.78], [0.0, 6.91, 20.78], [0.0, 4.61, 21.6], [2.0, 1.15, 21.6], [3.99, 4.61, 21.6], [5.99, 1.15, 21.6], [0.02, 4.6, 24.05], [1.97, 1.14, 24.03], [3.99, 4.61, 24.03], [5.99, 1.14, 24.02], [2.02, 5.77, 24.92], [3.99, 2.28, 24.78], [5.99, 5.75, 24.83], [7.96, 2.29, 24.92], [2.21, 5.85, 27.37], [3.97, 2.35, 27.23], [5.91, 5.89, 27.27], [0.01, 2.09, 27.34], [6.18, 3.55, 27.74], [3.88, 13.73, 27.75], [1.84, 3.53, 27.43], [5.97, 1.14, 6.91], [6.0, 12.73, 7.7], [0.05, 9.2, 7.7], [2.0, 12.67, 7.57], [3.93, 9.18, 7.67], [4.14, 6.83, 8.62], [2.0, 10.53, 8.62], [7.85, 6.83, 8.62], [5.97, 10.36, 8.44], [4.0, 6.91, 11.05], [2.0, 10.37, 11.05], [7.98, 6.91, 11.05], [5.98, 10.37, 10.92], [5.99, 8.07, 11.82], [3.99, 11.52, 11.82], [2.0, 8.07, 11.82], [7.98, 11.52, 11.82], [5.99, 8.07, 14.26], [3.99, 11.52, 14.26], [2.0, 8.07, 14.26], [7.98, 11.52, 14.26], [0.0, 9.22, 15.08], [5.99, 12.67, 15.08], [3.99, 9.22, 15.08], [2.0, 12.67, 15.08], [0.0, 9.22, 17.52], [5.99, 12.67, 17.52], [3.99, 9.22, 17.52], [2.0, 12.67, 17.52], [2.0, 10.37, 18.34], [0.0, 0.0, 18.34], [5.99, 10.37, 18.34], [3.99, -0.0, 18.34], [2.0, 10.37, 20.78], [0.0, 0.0, 20.78], [5.99, 10.37, 20.78], [3.99, -0.0, 20.78], [3.99, 11.52, 21.6], [5.99, 8.07, 21.6], [0.0, 11.52, 21.6], [2.0, 8.07, 21.6], [3.96, 11.53, 24.04], [5.99, 8.06, 24.02], [7.96, 11.54, 24.03], [1.99, 8.06, 24.03], [5.95, 12.67, 24.89], [7.98, 9.24, 24.82], [1.96, 12.69, 24.93], [3.99, 9.22, 24.83], [6.08, 12.82, 27.29], [0.02, 9.22, 27.29], [1.75, 12.76, 27.35], [3.99, 9.06, 27.26], [2.11, 10.46, 27.42], [0.08, 6.8, 27.42], [5.9, 10.49, 27.69], [5.1, 0.12, 50.69], [7.34, 8.98, 50.45], [7.34, 11.98, 50.45], [6.97, 0.11, 50.22], [2.69, 1.63, 50.44], [2.69, 12.42, 50.46], [2.99, 10.48, 50.05], [4.94, 10.48, 50.02], [3.5, 0.11, 49.96], [6.68, 10.48, 49.75], [7.25, 0.1, 48.32], [2.18, 10.5, 48.29], [3.7, 0.1, 48.22], [6.92, 10.48, 48.01], [7.54, 0.11, 46.6], [2.53, 10.48, 46.57], [1.29, 0.11, 46.33], [3.25, 0.11, 46.3], [3.53, 9.07, 46.16], [3.51, 11.89, 46.13], [7.04, 10.48, 46.03], [6.75, 1.53, 45.89], [6.75, 12.52, 45.88], [1.0, 10.46, 45.7], [4.22, 0.12, 44.55], [5.01, 12.21, 44.5], [5.01, 8.76, 44.5], [5.8, 10.48, 44.45], [1.04, 0.14, 43.31], [3.29, 9.09, 43.06], [3.32, 11.9, 43.03], [2.98, 0.12, 43.0], [6.52, 1.5, 42.88], [6.52, 12.52, 42.88], [6.82, 10.47, 42.75], [0.8, 10.46, 42.55], [7.5, 0.1, 42.42], [2.54, 10.49, 42.27], [3.17, 0.12, 41.05], [6.15, 10.48, 40.9], [7.83, 0.11, 40.69], [2.83, 10.48, 40.54], [3.46, 0.11, 39.31], [6.48, 10.49, 39.17], [5.2, 0.13, 39.04], [7.16, 0.12, 38.84], [7.46, 9.09, 38.71], [7.46, 11.91, 38.71], [3.02, 10.48, 38.59], [2.71, 1.51, 38.53], [2.68, 12.53, 38.56], [4.96, 10.46, 38.29], [0.19, 0.12, 37.13], [0.99, 12.21, 37.09], [0.99, 8.76, 37.09], [1.78, 10.48, 37.04], [4.99, 0.14, 35.89], [7.25, 9.09, 35.65], [7.28, 11.9, 35.62], [6.94, 0.12, 35.59], [2.5, 1.5, 35.47], [2.49, 12.52, 35.47], [2.8, 10.47, 35.34], [4.75, 10.46, 35.14], [3.47, 0.1, 35.0], [6.5, 10.49, 34.86], [7.15, 0.14, 33.62], [2.05, 10.5, 33.5], [3.8, 0.1, 33.28], [6.79, 10.46, 33.13], [7.41, 0.12, 31.9], [2.41, 10.51, 31.79], [1.15, 0.14, 31.56], [3.09, 0.1, 31.43], [3.37, 9.1, 31.34], [3.41, 11.91, 31.33], [7.0, 10.43, 31.17], [6.62, 1.52, 31.13], [6.66, 12.51, 31.17], [0.92, 10.52, 30.84], [4.21, 0.1, 29.77], [5.02, 12.23, 29.98], [4.87, 8.73, 29.85], [5.65, 10.46, 29.73], [5.1, 7.03, 50.69], [7.34, 2.07, 50.45], [7.34, 5.07, 50.45], [6.97, 7.03, 50.22], [2.69, 8.54, 50.44], [2.69, 5.5, 50.46], [2.99, 3.57, 50.05], [4.94, 3.57, 50.02], [3.5, 7.02, 49.96], [6.68, 3.57, 49.75], [7.25, 7.01, 48.32], [2.18, 3.59, 48.29], [3.7, 7.01, 48.22], [6.92, 3.57, 48.01], [7.54, 7.02, 46.6], [2.53, 3.57, 46.57], [1.29, 7.02, 46.33], [3.25, 7.02, 46.3], [3.53, 2.16, 46.16], [3.51, 4.98, 46.13], [7.04, 3.57, 46.03], [6.75, 8.44, 45.89], [6.75, 5.61, 45.88], [1.0, 3.55, 45.7], [4.22, 7.03, 44.55], [5.01, 5.3, 44.5], [5.01, 1.84, 44.5], [5.8, 3.57, 44.45], [1.04, 7.05, 43.31], [3.29, 2.18, 43.06], [3.32, 4.98, 43.03], [2.98, 7.03, 43.0], [6.52, 8.42, 42.88], [6.52, 5.6, 42.88], [6.82, 3.56, 42.75], [0.8, 3.55, 42.55], [7.5, 7.02, 42.42], [2.54, 3.57, 42.27], [3.17, 7.03, 41.05], [6.15, 3.57, 40.9], [7.83, 7.02, 40.69], [2.83, 3.57, 40.54], [3.46, 7.02, 39.31], [6.48, 3.58, 39.17], [5.2, 7.04, 39.04], [7.16, 7.03, 38.84], [7.46, 2.18, 38.71], [7.46, 4.99, 38.71], [3.02, 3.57, 38.59], [2.71, 8.42, 38.53], [2.68, 5.62, 38.56], [4.96, 3.55, 38.29], [0.19, 7.03, 37.13], [0.99, 5.3, 37.09], [0.99, 1.84, 37.09], [1.78, 3.57, 37.04], [4.99, 7.05, 35.89], [7.25, 2.18, 35.65], [7.28, 4.98, 35.62], [6.94, 7.03, 35.59], [2.5, 8.42, 35.47], [2.49, 5.6, 35.47], [2.8, 3.56, 35.34], [4.75, 3.55, 35.14], [3.47, 7.02, 35.0], [6.5, 3.57, 34.86], [7.07, 7.04, 33.62], [2.05, 3.51, 33.5], [3.82, 7.02, 33.29], [6.79, 3.55, 33.13], [7.42, 7.02, 31.91], [2.41, 3.53, 31.78], [1.18, 7.01, 31.66], [3.11, 7.0, 31.47], [3.4, 2.12, 31.31], [3.39, 4.92, 31.35], [6.99, 3.57, 31.18], [6.72, 8.42, 31.09], [6.71, 5.6, 31.11], [0.92, 3.54, 30.83], [4.23, 7.02, 29.95], [5.0, 5.36, 29.84], [4.91, 1.86, 29.93], [5.66, 3.59, 29.71]], "relaxed_positions_A": [[1.98, 8.05, 6.91], [2.01, 5.81, 7.7], [4.04, 2.28, 7.7], [6.0, 5.76, 7.57], [7.92, 2.27, 7.67], [0.15, 13.75, 8.62], [5.99, 3.61, 8.62], [3.86, 13.75, 8.62], [1.98, 3.44, 8.44], [0.0, 13.82, 11.05], [5.99, 3.46, 11.05], [3.99, 13.83, 11.05], [1.99, 3.45, 10.92], [2.0, 1.15, 11.82], [7.98, 4.61, 11.82], [5.99, 1.15, 11.82], [3.99, 4.61, 11.82], [2.0, 1.15, 14.26], [7.98, 4.61, 14.26], [5.99, 1.15, 14.26], [3.99, 4.61, 14.26], [3.99, 2.3, 15.08], [2.0, 5.76, 15.08], [0.0, 2.3, 15.08], [5.99, 5.76, 15.08], [3.99, 2.3, 17.52], [2.0, 5.76, 17.52], [0.0, 2.3, 17.52], [5.99, 5.76, 17.52], [5.99, 3.46, 18.34], [3.99, 6.91, 18.34], [2.0, 3.46, 18.34], [0.0, 6.91, 18.34], [5.99, 3.46, 20.78], [3.99, 6.91, 20.78], [2.0, 3.46, 20.78], [0.0, 6.91, 20.78], [0.0, 4.61, 21.6], [2.0, 1.15, 21.6], [3.99, 4.61, 21.6], [5.99, 1.15, 21.6], [0.03, 4.6, 24.06], [1.98, 1.14, 24.04], [3.99, 4.61, 24.03], [6.0, 1.15, 24.03], [2.03, 5.77, 24.94], [3.99, 2.28, 24.76], [6.0, 5.74, 24.81], [7.98, 2.28, 24.93], [2.23, 5.86, 27.4], [3.96, 2.35, 27.24], [5.92, 5.88, 27.27], [0.02, 2.08, 27.37], [6.17, 3.53, 27.71], [3.88, 13.74, 27.72], [1.82, 3.55, 27.47], [5.97, 1.14, 6.91], [6.0, 12.73, 7.7], [0.05, 9.2, 7.7], [2.0, 12.67, 7.57], [3.93, 9.18, 7.67], [4.14, 6.83, 8.62], [2.0, 10.53, 8.62], [7.85, 6.83, 8.62], [5.97, 10.36, 8.44], [4.0, 6.91, 11.05], [2.0, 10.37, 11.05], [7.98, 6.91, 11.05], [5.98, 10.37, 10.92], [5.99, 8.07, 11.82], [3.99, 11.52, 11.82], [2.0, 8.07, 11.82], [7.98, 11.52, 11.82], [5.99, 8.07, 14.26], [3.99, 11.52, 14.26], [2.0, 8.07, 14.26], [7.98, 11.52, 14.26], [0.0, 9.22, 15.08], [5.99, 12.67, 15.08], [3.99, 9.22, 15.08], [2.0, 12.67, 15.08], [0.0, 9.22, 17.52], [5.99, 12.67, 17.52], [3.99, 9.22, 17.52], [2.0, 12.67, 17.52], [2.0, 10.37, 18.34], [0.0, 0.0, 18.34], [5.99, 10.37, 18.34], [3.99, 0.0, 18.34], [2.0, 10.37, 20.78], [0.0, 0.0, 20.78], [5.99, 10.37, 20.78], [3.99, 0.0, 20.78], [3.99, 11.52, 21.6], [5.99, 8.07, 21.6], [0.0, 11.52, 21.6], [2.0, 8.07, 21.6], [3.95, 11.54, 24.05], [6.0, 8.06, 24.03], [7.97, 11.53, 24.04], [1.99, 8.05, 24.04], [5.96, 12.67, 24.88], [7.99, 9.24, 24.83], [1.96, 12.69, 24.96], [4.0, 9.21, 24.8], [6.1, 12.84, 27.31], [0.03, 9.22, 27.32], [1.75, 12.77, 27.39], [4.0, 9.08, 27.26], [2.12, 10.47, 27.46], [0.09, 6.79, 27.44], [5.93, 10.5, 27.67], [5.09, 0.12, 50.68], [7.33, 8.98, 50.44], [7.33, 11.99, 50.44], [6.96, 0.12, 50.21], [2.68, 1.63, 50.43], [2.68, 12.42, 50.45], [2.98, 10.48, 50.04], [4.92, 10.49, 50.01], [3.49, 0.11, 49.95], [6.66, 10.49, 49.74], [7.24, 0.1, 48.31], [2.17, 10.5, 48.27], [3.69, 0.1, 48.21], [6.91, 10.49, 48.0], [7.53, 0.11, 46.59], [2.52, 10.48, 46.56], [1.28, 0.11, 46.32], [3.24, 0.12, 46.29], [3.52, 9.07, 46.15], [3.5, 11.9, 46.11], [7.02, 10.48, 46.02], [6.74, 1.53, 45.88], [6.74, 12.52, 45.87], [0.99, 10.47, 45.69], [4.2, 0.12, 44.54], [5.0, 12.22, 44.49], [5.0, 8.76, 44.49], [5.79, 10.48, 44.44], [1.02, 0.14, 43.3], [3.28, 9.09, 43.05], [3.3, 11.9, 43.02], [2.97, 0.12, 42.99], [6.51, 1.51, 42.87], [6.5, 12.52, 42.87], [6.81, 10.48, 42.74], [0.78, 10.47, 42.54], [7.48, 0.11, 42.41], [2.53, 10.49, 42.26], [3.15, 0.12, 41.04], [6.14, 10.49, 40.89], [7.82, 0.12, 40.68], [2.81, 10.48, 40.53], [3.44, 0.11, 39.3], [6.47, 10.5, 39.16], [5.19, 0.13, 39.03], [7.15, 0.12, 38.83], [7.45, 9.09, 38.7], [7.45, 11.91, 38.7], [3.0, 10.48, 38.58], [2.7, 1.51, 38.52], [2.66, 12.53, 38.55], [4.95, 10.47, 38.27], [0.18, 0.12, 37.12], [0.97, 12.22, 37.08], [0.97, 8.76, 37.08], [1.76, 10.48, 37.03], [4.98, 0.14, 35.88], [7.23, 9.09, 35.63], [7.26, 11.9, 35.61], [6.93, 0.12, 35.57], [2.49, 1.51, 35.46], [2.48, 12.52, 35.45], [2.78, 10.48, 35.33], [4.74, 10.47, 35.13], [3.46, 0.11, 34.99], [6.48, 10.49, 34.85], [7.13, 0.15, 33.63], [2.06, 10.51, 33.49], [3.78, 0.1, 33.27], [6.79, 10.46, 33.13], [7.41, 0.13, 31.9], [2.41, 10.52, 31.77], [1.16, 0.13, 31.6], [3.09, 0.09, 31.39], [3.36, 9.1, 31.32], [3.44, 11.91, 31.32], [7.0, 10.44, 31.15], [6.62, 1.52, 31.14], [6.65, 12.51, 31.19], [0.92, 10.55, 30.83], [4.21, 0.11, 29.77], [5.04, 12.25, 29.92], [4.86, 8.75, 29.8], [5.65, 10.46, 29.72], [5.09, 7.03, 50.68], [7.33, 2.07, 50.44], [7.33, 5.07, 50.44], [6.96, 7.03, 50.21], [2.68, 8.55, 50.43], [2.68, 5.51, 50.45], [2.98, 3.57, 50.04], [4.92, 3.57, 50.01], [3.49, 7.02, 49.95], [6.66, 3.57, 49.74], [7.24, 7.02, 48.31], [2.17, 3.59, 48.27], [3.69, 7.01, 48.21], [6.91, 3.57, 48.0], [7.53, 7.02, 46.59], [2.52, 3.57, 46.56], [1.28, 7.03, 46.32], [3.24, 7.03, 46.29], [3.52, 2.16, 46.15], [3.5, 4.98, 46.11], [7.02, 3.57, 46.02], [6.74, 8.44, 45.88], [6.74, 5.61, 45.87], [0.99, 3.55, 45.69], [4.2, 7.04, 44.54], [5.0, 5.3, 44.49], [5.0, 1.85, 44.49], [5.79, 3.57, 44.44], [1.02, 7.06, 43.3], [3.28, 2.18, 43.05], [3.3, 4.99, 43.02], [2.97, 7.03, 42.99], [6.51, 8.42, 42.87], [6.5, 5.61, 42.87], [6.81, 3.57, 42.74], [0.78, 3.55, 42.54], [7.48, 7.02, 42.41], [2.53, 3.58, 42.26], [3.15, 7.04, 41.04], [6.14, 3.57, 40.89], [7.82, 7.03, 40.68], [2.81, 3.57, 40.53], [3.44, 7.03, 39.3], [6.47, 3.58, 39.16], [5.19, 7.04, 39.03], [7.15, 7.04, 38.83], [7.45, 2.18, 38.7], [7.45, 5.0, 38.7], [3.0, 3.57, 38.58], [2.7, 8.43, 38.52], [2.66, 5.62, 38.55], [4.95, 3.55, 38.27], [0.18, 7.04, 37.12], [0.97, 5.3, 37.08], [0.97, 1.85, 37.08], [1.76, 3.57, 37.03], [4.98, 7.06, 35.88], [7.23, 2.18, 35.63], [7.26, 4.99, 35.61], [6.93, 7.03, 35.57], [2.49, 8.42, 35.46], [2.48, 5.61, 35.45], [2.78, 3.57, 35.33], [4.74, 3.55, 35.13], [3.46, 7.02, 34.99], [6.48, 3.58, 34.85], [7.05, 7.04, 33.63], [2.05, 3.53, 33.49], [3.81, 7.02, 33.28], [6.79, 3.55, 33.13], [7.44, 7.02, 31.92], [2.41, 3.53, 31.77], [1.2, 7.01, 31.71], [3.11, 7.0, 31.45], [3.41, 2.12, 31.32], [3.39, 4.92, 31.34], [7.0, 3.57, 31.16], [6.74, 8.42, 31.1], [6.74, 5.6, 31.12], [0.92, 3.54, 30.82], [4.28, 7.02, 29.97], [5.03, 5.37, 29.78], [4.9, 1.87, 29.9], [5.67, 3.59, 29.71]], "largest_force_eV_per_A": 0.04}, "notes_on_the_results": {"warnings": ["ZnSe's bare levels, and so the dipole, are those of its partly filled plane, and may be far from a real surface's. So may the line-up, where the crystals hardly bond."]}, "run_times": ["structure search with the learned potential PET-MAD and D3 (280 atoms): 1,662 s on 16 vCPUs (AMD EPYC).", "r²SCAN+rVV10 potentials and edges of a bulk crystal in our DFT code, 2 runs (2 to 28 atoms): 5 to 9 s each on 16 vCPUs (AMD EPYC, Intel Xeon).", "HSE06 band edges of a bulk crystal in our DFT code (2 atoms): 6 s on 16 vCPUs (AMD EPYC).", "HSE06 band edges of a bulk crystal in our DFT code (28 atoms): 12 s on 60 vCPUs (AMD EPYC).", "r²SCAN+rVV10 relaxation of a slab in our DFT code, 8 runs (112 to 280 atoms): 161 to 2,005 s each on 16 vCPUs (AMD EPYC, Intel Xeon).", "r²SCAN+rVV10 single point of a slab in our DFT code, 3 runs (280 atoms): 325 to 385 s each on 60 vCPUs (AMD EPYC, Intel Xeon).", "r²SCAN+rVV10 single point of a slab in our DFT code, 5 runs (112 to 168 atoms): 88 to 317 s each on 16 vCPUs (AMD EPYC)."]}